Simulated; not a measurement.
{"material": "P-62m CaAgAs(10-10) on C2/m As₂Te₃(001)", "family": "junctions of semiconductors and insulators", "design": {"substrate": "As2Te3", "film": "CaAgAs", "fit": 1}, "method": "One abrupt interface between two stoichiometric slabs in vacuum, at 0 K, with the film strained to the substrate. Indices are on the axes of each space group's standard setting. Each crystal was relaxed beforehand in r²SCAN+rVV10 in VASP. The learned potential PET-MAD ranked its faces and endings, and with D3 chose the arrangement, and but for magnetic metals and some other magnets set the film's thinning and inner displacements and each slab's far face, which DFT holds as they are. r²SCAN+rVV10 in our DFT code (PAW, 480 eV, dipole correction) relaxed up to 6 Å on each side of the interface, and the same atoms of each slab alone, for up to three pairs of endings. The values are those of the pair with the highest work of separation less the cost of its two cuts, which is the potential's less what the bare slabs gain in DFT. Band edges are those of the unstrained bulk crystals in HSE06, plus any spin–orbit shift, lined up by the atoms' potentials in each slab's middle, and followed to the interface along any field there. The spin–orbit shifts of As₂Te₃ and CaAgAs are HSE06's own, on that build. They're how far the whole zone's edges move, against the mean potential, when the coupling is turned on.", "check_against_measurements": {"summary": "The valence offsets were compared with published measurements on 103 pairs, whatever face was measured, and the conduction offsets on 40, many of them derived from measured gaps. They were 0.91 and 0.93 eV off (root mean square). Half of the valence offsets were within 0.38 eV, but 19 missed by over 1 eV, and the worst by 3.9 eV. Sorted afterwards, those with a face that is said to be made neutral by a partly filled plane, or with a warning of a field, did no better than predicting no change, and those with a gap of over 6 eV were about 1.2 eV off. The work and the dipole are unchecked. About a fifth of the library was added after this comparison: most of its magnets, ordered alloys and semimetals, every crystal of over 24 atoms, and those with Pr, Nd or a noble gas.", "properties": {"valence offset": {"bar": "missed, with a mean error in a change of 0.92 eV, against a bar of 0.35 and 1.76 for predicting no change", "least_change_taken_as_resolved": "0.95 eV"}, "conduction offset": {"bar": "missed, with a mean error in a change of 0.70 eV, against a bar of 0.35 and 1.42 for predicting no change", "least_change_taken_as_resolved": "0.95 eV"}}}, "known_limit": "Our DFT code often warns that a k-mesh, which is shifted off Γ, lacks the crystal's symmetry. For 107 bulk crystals with that warning, the HSE06 gaps were within 0.1 eV of VASP's. Its effect on the slabs is untested.", "warnings": ["Nothing tests how far the two crystals would react in time, or whether this interface could be grown. Other faces, endings or oxygen contents can give very different values."], "caution": "Some of these results are doubtful; see the notes after them.", "substrate": {"formula": "As2Te3", "space_group": "C2/m", "lattice_lengths_A": [14.653, 4.022, 10.022], "face": "(001)", "cells_in_the_ending": 1, "outer_planes_before_relaxing": "As, Te at 1.0 Å, Te at 1.5 Å, As at 3.0 Å", "on_the_relaxed_bare_face": "each element's outermost atom lies at a depth of 0.0 Å for As and 0.8 Å for Te", "hse06_gap_eV": 0.58, "r2scan_rvv10_gap_without_spin_orbit_coupling_eV": 0.57, "spin_orbit_coupling_included": true, "bare_ionisation_energy_eV": 4.83, "bare_electron_affinity_eV": 4.25}, "film": {"formula": "CaAgAs", "space_group": "P-62m", "lattice_lengths_A": [7.18, 7.18, 4.264], "face": "(10-10)", "cells_in_the_ending": 1, "outer_planes_before_relaxing": "Ca, As at 0.5 Å, Ag at 1.0 Å, CaAgAs at 2.6 Å", "on_the_relaxed_bare_face": "each element's outermost atom lies at a depth of 0.0 Å for Ca, 0.4 Å for As and 1.1 Å for Ag", "note": "The lattice lengths are the unstrained crystal's, and the bare levels the strained film's.", "hse06_gap_eV": 0.06, "r2scan_rvv10_gap_without_spin_orbit_coupling_eV": 0.1, "spin_orbit_coupling_included": true, "bare_ionisation_energy_eV": 2.56, "bare_electron_affinity_eV": 2.5}, "fit": "4 cells of CaAgAs(10-10) on 4 of As₂Te₃(001), with [1-213] along [010], in 117.9 Å² and 264 atoms; the film is strained by +0.3% and −4.0% in the plane and +1.7% along its normal", "values": {"valence_offset_eV": 0.65, "conduction_offset_eV": 0.13, "work_of_separation_J_per_m2": 0.87, "shortest_distance_across_A": 2.46, "interface_dipole_eV": -1.61, "alignment": "a broken gap (type III), with the lower conduction edge in As₂Te₃ and the higher valence edge in CaAgAs"}, "standard_errors": {"work_of_separation_J_per_m2": 0.01, "valence_offset_eV": 0.21, "conduction_offset_eV": 0.21, "interface_dipole_eV": 0.63, "shortest_distance_across_A": 0.01}, "definitions": {"valence_offset_eV": "The film's valence edge less the substrate's.", "conduction_offset_eV": "The film's conduction edge less the substrate's.", "work_of_separation_J_per_m2": "The energy to part the interface into two relaxed slabs, with the film still strained.", "shortest_distance_across_A": "The shortest distance between an atom of the substrate and one of the film.", "interface_dipole_eV": "How far joining raises the film's levels against the substrate's, from where a common vacuum level puts them.", "standard_errors": "Rough allowances for tied endings, a field in a slab, charge in r²SCAN's bands or a semimetal's gap on the k-mesh. They aren't statistical, and leave out the method's own error."}, "search": ["the learned potential PET-MAD, with D3's dispersion, relaxed 48 placings of 3 pairs of endings, and has a work of separation of 0.93 J/m² for this one", "As₂Te₃ ends, before relaxing and in one cell of its face, in As, Te at 1.0 Å, Te at 1.5 Å, As at 3.0 Å", "CaAgAs ends, before relaxing and in one cell of its face, in Ca, As at 0.5 Å, Ag at 1.0 Å, CaAgAs at 2.6 Å"], "other_endings": ["in the same DFT with CaAgAs ending in Ag, As at 0.5 Å, Ca at 1.0 Å, Ca at 2.1 Å, which ranks 0.02 J/m² behind: valence offset +0.79 eV, conduction offset +0.26 eV, dipole −0.42 eV and work of separation 0.85 J/m², with As–As nearest across (its joined cell's furthest atom, of Te, moved 1.17 Å; less sure, for a field in a slab and charge in r²SCAN's own bands)", "in the same DFT with CaAgAs ending in CaAgAs, Ag at 1.6 Å, As at 2.1 Å, Ca at 2.6 Å, which ranks 0.10 J/m² behind: valence offset +0.35 eV, conduction offset −0.17 eV, dipole −1.08 eV and work of separation 0.78 J/m², with a bare ionisation energy of 3.30 eV for CaAgAs and As–As nearest across (its joined cell's furthest atom, of Te, moved 1.52 Å; less sure, for next to no gap in the joined cell, a rearranged joined cell and the start of a reaction or of mixing)", "another pair of endings ties with the first, in this ranking or in the potential's alone, so its values could have come first"], "bonding": "shortest distance across 2.46 Å (As–As, the film's atom first); contacts within 1.17 times their covalent radii and 0.7 Å of both atoms' shortest: As–As 1.7 per nm² at 2.46–2.48 Å, Ag–As 0.8 per nm² at 2.60 Å, Ag–Te 1.7 per nm² at 2.86–2.94 Å, Ca–As 2.5 per nm² at 2.94–3.10 Å, Ca–Te 6.8 per nm² at 3.07–3.34 Å", "structure": {"cell_A": [[-8.043, 0.0, 0.0], [0.0, -14.653, 0.0], [0.0, 0.0, 69.12]], "symbols": "As Te Te As Te Te As Te Te As As Te Te As Te Te As Te Te As As Te Te As Te Te As Te Te As As Te Te As Te Te As Te Te As As Te Te As Te Te As Te Te As As Te Te As Te Te As Te Te As As Te Te As Te Te As Te Te As As Te Te As Te Te As Te Te As As Te Te As Te Te As Te Te As As Te Te As Te Te As Te Te As As Te Te As Te Te As Te Te As As Te Te As Te Te As Te Te As Ca As Ag Ca Ag As Ag As Ca Ca As Ag Ca Ag As Ag As Ca Ca As Ag Ca Ag As Ag As Ca Ca As Ag Ca Ag As Ag As Ca Ca As Ag Ca Ag As Ag As Ca Ca As Ag Ca Ag As Ag As Ca Ca As Ag Ca Ag As Ag As Ca Ca As Ag Ca Ag As Ag As Ca Ca As Ag Ca Ag As Ag As Ca Ca As Ag Ca Ag As Ag As Ca Ca As Ag Ca Ag As Ag As Ca Ca As Ag Ca Ag As Ag As Ca Ca As Ag Ca Ag As Ag As Ca Ca As Ag Ca Ag As Ag As Ca Ca As Ag Ca Ag As Ag As Ca Ca As Ag Ca Ag As Ag As Ca", "substrate_atoms": 120, "positions_from_the_learned_potential_A": [[-4.01, -0.35, 7.4], [-6.03, -5.22, 8.24], [-6.02, -1.42, 8.83], [-4.03, -6.03, 10.21], [-4.02, -3.52, 11.31], [-6.03, -7.03, 11.97], [-6.03, -4.5, 13.06], [-6.03, -1.88, 14.52], [-4.02, -5.41, 14.99], [-4.02, -2.97, 16.02], [-6.03, -6.78, 17.27], [-6.03, -4.35, 18.3], [-6.03, -0.54, 18.77], [-4.02, -5.25, 20.23], [-4.02, -2.72, 21.32], [-6.03, -6.23, 21.97], [-6.03, -3.69, 23.05], [-6.03, -1.07, 24.51], [-4.02, -4.6, 24.98], [-4.02, -2.16, 26.01], [-6.03, -5.97, 27.26], [-6.03, -3.54, 28.29], [-4.02, -7.06, 28.76], [-4.02, -4.44, 30.22], [-3.96, -1.97, 31.52], [-6.01, -5.49, 31.88], [-6.04, -2.88, 33.12], [-6.12, -0.27, 34.17], [-3.88, -3.93, 34.95], [-4.19, -1.05, 35.63], [-8.03, -0.35, 7.4], [-2.01, -5.22, 8.24], [-2.0, -1.42, 8.83], [-0.0, -6.03, 10.21], [-8.04, -3.52, 11.31], [-2.01, -7.03, 11.97], [-2.01, -4.5, 13.06], [-2.01, -1.88, 14.52], [0.0, -5.41, 14.99], [-8.04, -2.97, 16.02], [-2.01, -6.78, 17.27], [-2.01, -4.35, 18.3], [-2.01, -0.54, 18.77], [-8.04, -5.25, 20.23], [0.0, -2.72, 21.32], [-2.01, -6.23, 21.97], [-2.01, -3.69, 23.05], [-2.01, -1.07, 24.51], [0.0, -4.6, 24.98], [-8.04, -2.16, 26.01], [-2.01, -5.97, 27.26], [-2.01, -3.54, 28.29], [-8.04, -7.06, 28.76], [-8.04, -4.44, 30.22], [-7.94, -1.92, 31.27], [-1.93, -5.45, 31.96], [-2.0, -3.01, 33.11], [-1.85, -0.19, 34.72], [-7.69, -3.77, 35.86], [-0.39, -1.29, 36.75], [-2.0, -7.68, 7.4], [-4.02, -12.55, 8.24], [-4.01, -8.75, 8.83], [-2.01, -13.35, 10.21], [-2.01, -10.85, 11.31], [-4.02, -14.36, 11.97], [-4.02, -11.83, 13.06], [-4.02, -9.21, 14.52], [-2.01, -12.73, 14.99], [-2.01, -10.3, 16.02], [-4.02, -14.11, 17.27], [-4.02, -11.68, 18.3], [-4.02, -7.87, 18.77], [-2.01, -12.58, 20.23], [-2.01, -10.05, 21.32], [-4.02, -13.55, 21.97], [-4.02, -11.02, 23.05], [-4.02, -8.4, 24.51], [-2.01, -11.92, 24.98], [-2.01, -9.49, 26.01], [-4.02, -13.3, 27.26], [-4.02, -10.87, 28.29], [-2.01, -14.39, 28.76], [-2.01, -11.77, 30.22], [-2.2, -9.15, 31.16], [-3.97, -12.65, 32.04], [-3.94, -10.09, 32.91], [-3.83, -6.98, 34.8], [-3.34, -11.26, 36.06], [-1.83, -7.73, 36.21], [-6.02, -7.68, 7.4], [-8.04, -12.55, 8.24], [-8.03, -8.75, 8.83], [-6.04, -13.35, 10.21], [-6.03, -10.85, 11.31], [-0.0, -14.36, 11.97], [-0.0, -11.83, 13.06], [-0.0, -9.21, 14.52], [-6.03, -12.73, 14.99], [-6.03, -10.3, 16.02], [-0.0, -14.11, 17.27], [0.0, -11.68, 18.3], [-8.04, -7.87, 18.77], [-6.03, -12.58, 20.23], [-6.03, -10.05, 21.32], [0.0, -13.55, 21.97], [-0.0, -11.02, 23.05], [-0.0, -8.4, 24.51], [-6.03, -11.92, 24.98], [-6.03, -9.49, 26.01], [-0.0, -13.3, 27.26], [0.0, -10.87, 28.29], [-6.03, -14.39, 28.76], [-6.03, -11.77, 30.22], [-6.14, -9.28, 31.53], [-0.07, -12.74, 31.91], [-8.04, -10.29, 33.2], [-7.76, -7.59, 34.7], [-6.99, -11.64, 35.2], [-5.51, -9.57, 35.95], [-7.8, -1.12, 61.72], [-5.19, -0.19, 61.32], [-3.05, -1.51, 60.61], [-3.63, -13.35, 59.25], [-0.6, -3.0, 59.19], [-1.1, -0.26, 59.24], [-2.85, -1.63, 57.62], [-7.12, -3.92, 57.09], [-7.89, -1.02, 56.63], [-2.86, -13.84, 55.52], [-2.09, -2.1, 55.02], [-7.87, -3.47, 54.5], [-0.58, -0.58, 52.91], [-3.61, -1.19, 52.91], [-4.11, -13.09, 52.91], [-7.87, -3.47, 51.32], [-2.09, -2.1, 50.81], [-2.86, -13.84, 50.3], [-7.89, -1.02, 49.2], [-5.11, -0.27, 48.69], [-2.84, -1.64, 48.18], [-3.59, -13.4, 46.59], [-0.6, -3.02, 46.59], [-1.09, -0.27, 46.59], [-2.85, -1.64, 45.0], [-7.12, -3.93, 44.49], [-7.89, -1.02, 43.98], [-2.86, -13.84, 42.92], [-2.1, -2.1, 42.41], [-7.88, -3.48, 41.87], [-0.61, -0.54, 40.31], [-3.64, -1.11, 40.32], [-6.12, -2.1, 40.3], [-7.99, -3.53, 38.8], [-2.15, -2.1, 38.3], [-2.91, -13.82, 37.71], [-1.76, -4.78, 61.72], [-7.2, -3.85, 61.32], [-5.06, -5.17, 60.61], [-5.64, -2.36, 59.25], [-2.61, -6.66, 59.19], [-3.11, -3.92, 59.24], [-4.86, -5.3, 57.62], [-1.09, -7.59, 57.09], [-1.86, -4.68, 56.63], [-4.87, -2.85, 55.52], [-4.1, -5.76, 55.02], [-1.84, -7.13, 54.5], [-2.59, -4.24, 52.91], [-5.62, -4.85, 52.91], [-6.12, -2.1, 52.91], [-1.84, -7.13, 51.32], [-4.1, -5.76, 50.81], [-4.87, -2.85, 50.3], [-1.86, -4.68, 49.2], [-7.12, -3.93, 48.69], [-4.85, -5.3, 48.18], [-5.61, -2.41, 46.59], [-2.61, -6.68, 46.59], [-3.1, -3.94, 46.59], [-4.86, -5.3, 45.0], [-1.09, -7.59, 44.49], [-1.86, -4.68, 43.98], [-4.87, -2.85, 42.91], [-4.11, -5.76, 42.46], [-1.87, -7.14, 41.87], [-2.62, -4.23, 40.31], [-5.66, -4.82, 40.39], [-0.1, -5.78, 40.31], [-1.92, -6.89, 38.68], [-4.21, -5.66, 38.38], [-4.94, -3.01, 37.68], [-3.77, -8.45, 61.72], [-1.16, -7.51, 61.32], [-7.07, -8.83, 60.61], [-7.65, -6.03, 59.25], [-4.62, -10.33, 59.19], [-5.12, -7.58, 59.24], [-6.87, -8.96, 57.62], [-3.1, -11.25, 57.09], [-3.87, -8.35, 56.63], [-6.89, -6.51, 55.52], [-6.11, -9.42, 55.02], [-3.85, -10.79, 54.5], [-4.6, -7.9, 52.91], [-7.63, -8.52, 52.91], [-0.08, -5.77, 52.91], [-3.85, -10.8, 51.32], [-6.11, -9.43, 50.81], [-6.89, -6.51, 50.3], [-3.87, -8.35, 49.2], [-1.09, -7.59, 48.69], [-6.87, -8.96, 48.18], [-7.62, -6.07, 46.59], [-4.62, -10.35, 46.59], [-5.11, -7.6, 46.59], [-6.87, -8.96, 45.0], [-3.1, -11.26, 44.49], [-3.87, -8.35, 43.98], [-6.89, -6.52, 42.91], [-6.11, -9.42, 42.37], [-3.83, -10.78, 41.85], [-4.56, -7.84, 40.26], [-7.68, -8.42, 40.36], [-2.06, -9.41, 40.28], [-3.88, -10.73, 38.8], [-6.13, -9.35, 38.32], [-6.81, -6.49, 37.51], [-5.78, -12.11, 61.72], [-3.17, -11.18, 61.32], [-1.04, -12.5, 60.61], [-1.62, -9.69, 59.25], [-6.63, -13.99, 59.19], [-7.13, -11.25, 59.24], [-0.84, -12.62, 57.62], [-5.11, -0.26, 57.09], [-5.88, -12.01, 56.63], [-0.85, -10.18, 55.52], [-0.08, -13.09, 55.02], [-5.86, -14.46, 54.5], [-6.61, -11.57, 52.91], [-1.6, -12.18, 52.91], [-2.09, -9.43, 52.91], [-5.86, -14.46, 51.32], [-0.08, -13.09, 50.81], [-0.85, -10.18, 50.3], [-5.88, -12.01, 49.2], [-3.1, -11.26, 48.69], [-0.83, -12.62, 48.18], [-1.58, -9.73, 46.59], [-6.63, -14.01, 46.59], [-7.12, -11.26, 46.59], [-0.83, -12.63, 45.0], [-5.11, -0.27, 44.49], [-5.88, -12.01, 43.98], [-0.85, -10.18, 42.89], [-0.09, -13.08, 42.44], [-5.88, -14.46, 41.91], [-6.64, -11.56, 40.25], [-1.61, -12.13, 40.34], [-4.13, -13.09, 40.34], [-6.06, -14.37, 38.92], [-0.18, -13.07, 38.29], [-0.77, -10.28, 37.48]], "relaxed_positions_A": [[-4.01, -0.35, 7.4], [-6.03, -5.22, 8.24], [-6.02, -1.42, 8.83], [-4.03, -6.03, 10.21], [-4.02, -3.52, 11.31], [-6.03, -7.03, 11.97], [-6.03, -4.5, 13.06], [-6.03, -1.88, 14.52], [-4.02, -5.41, 14.99], [-4.02, -2.97, 16.02], [-6.03, -6.78, 17.27], [-6.03, -4.35, 18.3], [-6.03, -0.54, 18.77], [-4.02, -5.25, 20.23], [-4.02, -2.72, 21.32], [-6.03, -6.23, 21.97], [-6.03, -3.69, 23.05], [-6.03, -1.07, 24.51], [-4.02, -4.6, 24.98], [-4.02, -2.16, 26.01], [-6.03, -5.97, 27.26], [-6.03, -3.54, 28.29], [-4.02, -7.06, 28.76], [-4.02, -4.44, 30.22], [-3.97, -1.95, 31.46], [-6.03, -5.46, 31.88], [-6.02, -2.83, 33.07], [-6.09, -0.23, 34.14], [-3.93, -3.93, 34.87], [-4.18, -1.1, 35.6], [-8.03, -0.35, 7.4], [-2.01, -5.22, 8.24], [-2.0, -1.42, 8.83], [-0.0, -6.03, 10.21], [-8.04, -3.52, 11.31], [-2.01, -7.03, 11.97], [-2.01, -4.5, 13.06], [-2.01, -1.88, 14.52], [0.0, -5.41, 14.99], [-8.04, -2.97, 16.02], [-2.01, -6.78, 17.27], [-2.01, -4.35, 18.3], [-2.01, -0.54, 18.77], [-8.04, -5.25, 20.23], [0.0, -2.72, 21.32], [-2.01, -6.23, 21.97], [-2.01, -3.69, 23.05], [-2.01, -1.07, 24.51], [0.0, -4.6, 24.98], [-8.04, -2.16, 26.01], [-2.01, -5.97, 27.26], [-2.01, -3.54, 28.29], [-8.04, -7.06, 28.76], [-8.04, -4.44, 30.22], [-7.93, -1.9, 31.24], [-1.95, -5.43, 31.96], [-2.03, -2.99, 33.08], [-1.85, -0.2, 34.69], [-7.67, -3.76, 35.9], [-0.4, -1.27, 36.77], [-2.0, -7.68, 7.4], [-4.02, -12.55, 8.24], [-4.01, -8.75, 8.83], [-2.01, -13.35, 10.21], [-2.01, -10.85, 11.31], [-4.02, -14.36, 11.97], [-4.02, -11.83, 13.06], [-4.02, -9.21, 14.52], [-2.01, -12.73, 14.99], [-2.01, -10.3, 16.02], [-4.02, -14.11, 17.27], [-4.02, -11.68, 18.3], [-4.02, -7.87, 18.77], [-2.01, -12.58, 20.23], [-2.01, -10.05, 21.32], [-4.02, -13.55, 21.97], [-4.02, -11.02, 23.05], [-4.02, -8.4, 24.51], [-2.01, -11.92, 24.98], [-2.01, -9.49, 26.01], [-4.02, -13.3, 27.26], [-4.02, -10.87, 28.29], [-2.01, -14.39, 28.76], [-2.01, -11.77, 30.22], [-2.12, -9.15, 31.15], [-3.97, -12.61, 32.04], [-3.92, -10.02, 32.89], [-3.79, -7.13, 34.78], [-3.33, -11.28, 36.04], [-1.75, -7.73, 36.19], [-6.02, -7.68, 7.4], [-8.04, -12.55, 8.24], [-8.03, -8.75, 8.83], [-6.04, -13.35, 10.21], [-6.03, -10.85, 11.31], [-0.0, -14.36, 11.97], [0.0, -11.83, 13.06], [0.0, -9.21, 14.52], [-6.03, -12.73, 14.99], [-6.03, -10.3, 16.02], [0.0, -14.11, 17.27], [0.0, -11.68, 18.3], [-8.04, -7.87, 18.77], [-6.03, -12.58, 20.23], [-6.03, -10.05, 21.32], [0.0, -13.55, 21.97], [0.0, -11.02, 23.05], [0.0, -8.4, 24.51], [-6.03, -11.92, 24.98], [-6.03, -9.49, 26.01], [0.0, -13.3, 27.26], [0.0, -10.87, 28.29], [-6.03, -14.39, 28.76], [-6.03, -11.77, 30.22], [-6.1, -9.27, 31.47], [-0.04, -12.75, 31.9], [-7.97, -10.3, 33.22], [-7.72, -7.6, 34.65], [-7.02, -11.66, 35.26], [-5.51, -9.6, 35.98], [-7.82, -1.11, 61.77], [-5.21, -0.18, 61.37], [-3.07, -1.5, 60.65], [-3.65, -13.34, 59.3], [-0.62, -2.99, 59.24], [-1.12, -0.25, 59.29], [-2.87, -1.62, 57.67], [-7.14, -3.91, 57.14], [-7.91, -1.01, 56.68], [-2.89, -13.83, 55.57], [-2.11, -2.09, 55.06], [-7.89, -3.46, 54.55], [-0.6, -0.56, 52.96], [-3.63, -1.18, 52.96], [-4.13, -13.08, 52.96], [-7.89, -3.46, 51.37], [-2.11, -2.09, 50.86], [-2.89, -13.83, 50.35], [-7.91, -1.01, 49.25], [-5.13, -0.26, 48.74], [-2.87, -1.62, 48.23], [-3.62, -13.39, 46.64], [-0.62, -3.01, 46.64], [-1.11, -0.26, 46.64], [-2.87, -1.63, 45.05], [-7.14, -3.92, 44.54], [-7.91, -1.01, 44.03], [-2.89, -13.83, 42.93], [-2.11, -2.09, 42.44], [-7.88, -3.48, 41.91], [-0.6, -0.55, 40.34], [-3.64, -1.12, 40.34], [-6.12, -2.08, 40.33], [-7.99, -3.55, 38.81], [-2.15, -2.1, 38.3], [-2.92, -13.84, 37.69], [-1.78, -4.77, 61.77], [-7.22, -3.84, 61.37], [-5.08, -5.16, 60.65], [-5.66, -2.35, 59.3], [-2.63, -6.65, 59.24], [-3.13, -3.91, 59.29], [-4.88, -5.29, 57.67], [-1.11, -7.58, 57.14], [-1.88, -4.67, 56.68], [-4.9, -2.84, 55.57], [-4.12, -5.75, 55.06], [-1.86, -7.12, 54.55], [-2.61, -4.23, 52.96], [-5.64, -4.84, 52.96], [-6.14, -2.09, 52.96], [-1.86, -7.12, 51.37], [-4.12, -5.75, 50.86], [-4.9, -2.84, 50.35], [-1.88, -4.67, 49.25], [-7.14, -3.92, 48.74], [-4.88, -5.29, 48.23], [-5.63, -2.4, 46.64], [-2.63, -6.67, 46.64], [-3.12, -3.92, 46.64], [-4.88, -5.29, 45.05], [-1.11, -7.58, 44.54], [-1.88, -4.67, 44.03], [-4.89, -2.84, 42.92], [-4.13, -5.74, 42.48], [-1.89, -7.13, 41.92], [-2.62, -4.24, 40.33], [-5.67, -4.83, 40.39], [-0.11, -5.81, 40.32], [-1.93, -6.88, 38.64], [-4.22, -5.66, 38.36], [-4.95, -3.02, 37.69], [-3.8, -8.44, 61.77], [-1.18, -7.5, 61.37], [-7.09, -8.82, 60.65], [-7.67, -6.02, 59.3], [-4.65, -10.31, 59.24], [-5.14, -7.57, 59.29], [-6.9, -8.95, 57.67], [-3.12, -11.24, 57.14], [-3.89, -8.33, 56.68], [-6.91, -6.5, 55.57], [-6.13, -9.41, 55.06], [-3.87, -10.78, 54.55], [-4.62, -7.89, 52.96], [-7.65, -8.51, 52.96], [-0.11, -5.76, 52.96], [-3.87, -10.79, 51.37], [-6.14, -9.41, 50.86], [-6.91, -6.5, 50.35], [-3.89, -8.34, 49.25], [-1.11, -7.58, 48.74], [-6.89, -8.95, 48.23], [-7.64, -6.06, 46.64], [-4.64, -10.34, 46.64], [-5.13, -7.59, 46.64], [-6.89, -8.95, 45.05], [-3.12, -11.25, 44.54], [-3.89, -8.33, 44.03], [-6.91, -6.52, 42.93], [-6.12, -9.42, 42.4], [-3.84, -10.78, 41.89], [-4.56, -7.84, 40.27], [-7.68, -8.45, 40.4], [-2.08, -9.41, 40.29], [-3.89, -10.76, 38.8], [-6.14, -9.35, 38.35], [-6.83, -6.5, 37.51], [-5.81, -12.1, 61.77], [-3.2, -11.17, 61.37], [-1.06, -12.49, 60.65], [-1.64, -9.68, 59.3], [-6.66, -13.98, 59.24], [-7.15, -11.24, 59.29], [-0.86, -12.61, 57.67], [-5.13, -0.25, 57.14], [-5.9, -12.0, 56.68], [-0.87, -10.17, 55.57], [-0.1, -13.08, 55.06], [-5.88, -14.45, 54.55], [-6.63, -11.55, 52.96], [-1.62, -12.17, 52.96], [-2.12, -9.42, 52.96], [-5.88, -14.45, 51.37], [-0.1, -13.08, 50.86], [-0.87, -10.17, 50.35], [-5.9, -12.0, 49.25], [-3.12, -11.25, 48.74], [-0.85, -12.61, 48.23], [-1.61, -9.72, 46.64], [-6.65, -14.0, 46.64], [-7.14, -11.25, 46.64], [-0.86, -12.62, 45.05], [-5.13, -0.26, 44.54], [-5.9, -12.0, 44.03], [-0.87, -10.17, 42.91], [-0.11, -13.07, 42.47], [-5.89, -14.45, 41.95], [-6.64, -11.56, 40.27], [-1.62, -12.15, 40.34], [-4.14, -13.09, 40.34], [-6.06, -14.38, 38.89], [-0.18, -13.07, 38.29], [-0.81, -10.28, 37.52]], "largest_force_eV_per_A": 0.021}, "notes_on_the_results": {"warnings": ["The slab of CaAgAs carries a field, by which its levels are put 0.14 eV higher at the interface than in its middle. The values are less sure for that.", "In r²SCAN's narrower gaps the two crystals' bands overlap, so charge that passes between them may make the offsets too small.", "The joined cell has rearranged, moving an atom of Te in As₂Te₃ by 1.7 Å, and another search could end elsewhere.", "The crystals have begun to react or mix, and the values include that. These atoms have lost at least half of their shortest bonds to their own crystal, and are bonded to the other: 1 Te of As₂Te₃ (from As to Ag).", "The comparison with measurements had no search of the whole zone, and took every spin–orbit shift from r²SCAN, so it doesn't test how the edges of As₂Te₃ and CaAgAs are found here."]}, "run_times": ["structure search with the learned potential PET-MAD and D3 (264 atoms): 846 s on 16 vCPUs (AMD EPYC).", "r²SCAN+rVV10 potentials and edges of a bulk crystal in our DFT code, 2 runs (9 to 10 atoms): 6 s each on 16 vCPUs (AMD EPYC).", "HSE06 band edges of a bulk crystal in our DFT code, 2 runs (9 to 10 atoms): 12 to 19 s each on 16 vCPUs (AMD EPYC).", "r²SCAN+rVV10 relaxation of a slab in our DFT code, 3 runs (264 atoms): 770 to 1,455 s each on 60 vCPUs (Intel Xeon).", "r²SCAN+rVV10 single point of a slab in our DFT code, 3 runs (264 atoms): 353 to 421 s each on 60 vCPUs (AMD EPYC, Intel Xeon).", "r²SCAN+rVV10 relaxation of a slab in our DFT code, 4 runs (120 to 144 atoms): 179 to 437 s each on 16 vCPUs (AMD EPYC, Intel Xeon).", "r²SCAN+rVV10 single point of a slab in our DFT code, 4 runs (120 to 144 atoms): 242 to 355 s each on 16 vCPUs (Intel Xeon).", "r²SCAN+rVV10 relaxation of a slab in our DFT code, with no result as it stopped with an error, 6 runs: 342 to 996 s each on 16 vCPUs (Intel Xeon).", "HSE06 band edges of As₂Te₃, at listed points and over the zone, in our DFT code (10 atoms): 22 s on 16 vCPUs (AMD EPYC).", "HSE06 band edges of As₂Te₃ over the zone, without and with spin–orbit coupling, each started from r²SCAN, in our DFT code (10 atoms): 510 s on 16 vCPUs (Intel Xeon).", "HSE06 band edges of CaAgAs, at listed points and over the zone, in our DFT code (9 atoms): 65 s on 16 vCPUs (Intel Xeon).", "HSE06 band edges of CaAgAs over the zone, without and with spin–orbit coupling, each started from r²SCAN, in our DFT code (9 atoms): 1,268 s on 16 vCPUs (Intel Xeon)."]}